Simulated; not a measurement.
{"material": "P6₃/mmc InSe(0001) on I4/mmm Sr₂ZnN₂(110)", "family": "junctions of semiconductors and insulators", "design": {"substrate": "Sr2ZnN2", "film": "InSe", "fit": 1}, "method": "One abrupt interface between two stoichiometric slabs in vacuum, at 0 K, with the film strained to the substrate. Each crystal was relaxed beforehand in r²SCAN+rVV10 in VASP. The learned potential PET-MAD ranked its faces and endings, and with D3 chose the arrangement, and but for a ferromagnet set the film's thinning and inner displacements and each slab's far face, which DFT holds as they are. r²SCAN+rVV10 in our DFT code (PAW, 480 eV, dipole correction) relaxed up to 6 Å on each side of the interface, and the same atoms of each slab alone, for up to three pairs of endings. The values are those of the pair with the highest work of separation less what its two cuts cost in the potential. Band edges are those of the unstrained bulk crystals in HSE06, plus any spin–orbit shift from r²SCAN in VASP, lined up by the atoms' potentials in each slab's middle, and followed to the interface along any field there.", "check_against_measurements": {"summary": "The valence offsets were compared with published measurements on 103 pairs, whatever face was measured, and the conduction offsets on 40, many of them derived from measured gaps. They were 0.91 and 0.93 eV off (root mean square). Half of the valence offsets were within 0.38 eV, but 19 missed by over 1 eV, and the worst by 3.9 eV. Sorted afterwards, those with a face that is said to be made neutral by a partly filled plane, or with a warning of a field, did no better than predicting no change, and those with a gap of over 6 eV were about 1.2 eV off. The work and the dipole are unchecked. About a fifth of the library was added after this comparison: most of its magnets, ordered alloys and semimetals, every crystal of over 24 atoms, and those with Pr, Nd or a noble gas.", "properties": {"valence offset": {"bar": "missed, with a mean error in a change of 0.92 eV, against a bar of 0.35 and 1.76 for predicting no change", "least_change_taken_as_resolved": "0.95 eV"}, "conduction offset": {"bar": "missed, with a mean error in a change of 0.70 eV, against a bar of 0.35 and 1.42 for predicting no change", "least_change_taken_as_resolved": "0.95 eV"}}}, "known_limit": "Our DFT code often warns that a k-mesh, which is shifted off Γ, lacks the crystal's symmetry. For 107 bulk crystals with that warning, the HSE06 gaps were within 0.1 eV of VASP's. Its effect on the slabs is untested.", "warnings": ["Nothing tests whether the two crystals would react, or whether this interface could be grown. Other faces, endings or oxygen contents can give very different values."], "caution": "Some of these results are doubtful; see the notes after them.", "substrate": {"formula": "Sr2ZnN2", "space_group": "I4/mmm", "lattice_lengths_A": [3.841, 3.841, 12.784], "face": "(110)", "cells_in_the_ending": 1, "outer_planes_before_relaxing": "Sr₂ZnN₂, Sr₂ZnN₂ at 2.7 Å", "hse06_gap_eV": 1.62, "spin_orbit_coupling_included": true, "bare_ionisation_energy_eV": 3.82, "bare_electron_affinity_eV": 2.2}, "film": {"formula": "InSe", "space_group": "P6_3/mmc", "lattice_lengths_A": [4.026, 4.026, 16.911], "face": "(0001)", "cells_in_the_ending": 1, "outer_planes_before_relaxing": "Se, In at 1.3 Å", "hse06_gap_eV": 1.12, "spin_orbit_coupling_included": true, "bare_ionisation_energy_eV": 5.68, "bare_electron_affinity_eV": 4.56}, "fit": "5 cells of InSe(0001) on 2 of Sr₂ZnN₂(110), with [1-100] along [1-1-1], in 69.4 Å² and 150 atoms; the film is strained by +3.4% and −4.3% in the plane and +0.3% along its normal", "values": {"valence_offset_eV": -0.9, "conduction_offset_eV": -1.4, "work_of_separation_J_per_m2": 0.39, "shortest_distance_across_A": 3.2, "interface_dipole_eV": 0.97, "alignment": "staggered (type II), with the lower conduction edge in InSe and the higher valence edge in Sr₂ZnN₂"}, "standard_errors": {"valence_offset_eV": 0.2, "conduction_offset_eV": 0.2}, "definitions": {"valence_offset_eV": "The film's valence edge less the substrate's.", "conduction_offset_eV": "The film's conduction edge less the substrate's.", "work_of_separation_J_per_m2": "The energy to part the interface into two relaxed slabs, with the film still strained.", "shortest_distance_across_A": "The shortest distance between an atom of the substrate and one of the film.", "interface_dipole_eV": "How far joining raises the film's levels against the substrate's, from where a common vacuum level puts them.", "standard_errors": "Rough allowances for tied endings, a field in a slab or charge in r²SCAN's bands. They aren't statistical, and leave out the method's own error."}, "search": ["the learned potential PET-MAD, with D3's dispersion, relaxed 32 placings, and has a work of separation of 0.52 J/m² for this one", "Sr₂ZnN₂ ends, before relaxing and in one cell of its face, in Sr₂ZnN₂, Sr₂ZnN₂ at 2.7 Å", "InSe ends, before relaxing and in one cell of its face, in Se, In at 1.3 Å"], "other_endings": [], "bonding": "shortest distance across 3.20 Å (Se–Zn, the film's atom first); contacts within 1.17 times their covalent radii and 0.7 Å of both atoms' shortest: Se–Sr 5.8 per nm² at 3.31–3.46 Å", "structure": {"cell_A": [[2.716, 6.392, 0.0], [-8.148, 6.392, 0.0], [0.0, 0.0, 60.48]], "symbols": "Sr Sr Zn N N Sr Sr Zn N N Sr Sr Zn N N Sr Sr Zn N N Sr Sr Zn N N Sr Sr Zn N N Sr Sr Zn N N Sr Sr Zn N N Sr Sr Zn N N Sr Sr Zn N N Sr Sr Zn N N Sr Sr Zn N N Sr Sr Zn N N Sr Sr Zn N N Sr Sr Zn N N Sr Sr Zn N N Sr Sr Zn N N Sr Sr Zn N N Se In In Se Se In In Se Se In In Se Se In In Se Se In In Se Se In In Se Se In In Se Se In In Se Se In In Se Se In In Se Se In In Se Se In In Se Se In In Se Se In In Se Se In In Se", "substrate_atoms": 90, "positions_from_the_learned_potential_A": [[0.0, 4.3, 6.71], [-5.43, 8.48, 6.71], [2.71, 6.39, 6.65], [-0.0, 1.82, 6.76], [-5.44, 10.96, 6.76], [-5.43, 10.77, 9.39], [-0.0, 2.02, 9.39], [-5.43, 6.39, 9.35], [-5.43, 8.21, 9.35], [-0.01, 4.57, 9.35], [0.0, 4.37, 12.08], [-5.43, 8.41, 12.08], [-2.72, 6.39, 12.08], [0.0, 1.83, 12.08], [-5.43, 10.96, 12.08], [-5.43, 10.76, 14.8], [0.0, 2.02, 14.8], [-5.43, 6.39, 14.8], [-5.43, 8.22, 14.8], [0.0, 4.57, 14.8], [0.0, 4.37, 17.52], [-5.43, 8.41, 17.52], [0.0, 0.0, 17.52], [0.0, 1.83, 17.52], [-5.43, 10.96, 17.52], [-5.43, 10.76, 20.23], [0.0, 2.02, 20.23], [-5.43, 6.39, 20.23], [-5.43, 8.22, 20.23], [0.0, 4.57, 20.23], [0.0, 4.37, 22.95], [-5.43, 8.41, 22.95], [0.0, 0.0, 22.95], [0.0, 1.83, 22.95], [-5.43, 10.96, 22.95], [-5.43, 10.75, 25.66], [0.0, 2.01, 25.66], [-5.43, 6.39, 25.68], [-5.43, 8.2, 25.66], [0.01, 4.57, 25.67], [0.0, 4.28, 28.4], [-5.41, 8.48, 28.42], [-5.44, 12.76, 28.37], [-0.03, 1.79, 28.22], [-5.43, 10.94, 28.23], [-5.43, 4.3, 6.71], [0.0, 8.48, 6.71], [-2.72, 6.39, 6.65], [-2.72, 8.21, 6.76], [-2.73, 4.57, 6.76], [-2.72, 4.38, 9.39], [-2.72, 8.41, 9.39], [-0.0, 6.39, 9.35], [-0.0, 8.21, 9.35], [-5.44, 4.57, 9.35], [-5.43, 4.37, 12.08], [0.0, 8.41, 12.08], [-0.0, 0.0, 12.08], [-2.72, 8.22, 12.08], [-2.72, 4.57, 12.08], [-2.72, 4.37, 14.8], [-2.72, 8.41, 14.8], [0.0, 6.39, 14.8], [0.0, 8.22, 14.8], [-5.43, 4.57, 14.8], [-5.43, 4.37, 17.52], [0.0, 8.41, 17.52], [-2.72, 6.39, 17.52], [-2.72, 8.22, 17.52], [-2.72, 4.57, 17.52], [-2.72, 4.37, 20.23], [-2.72, 8.41, 20.23], [0.0, 6.39, 20.23], [0.0, 8.22, 20.23], [-5.43, 4.57, 20.23], [-5.43, 4.37, 22.95], [0.0, 8.41, 22.95], [-2.72, 6.39, 22.95], [-2.72, 8.22, 22.95], [-2.72, 4.57, 22.95], [-2.71, 4.37, 25.64], [-2.71, 8.42, 25.65], [0.01, 6.38, 25.69], [0.0, 8.2, 25.65], [-5.43, 4.57, 25.66], [-5.41, 4.31, 28.35], [0.01, 8.48, 28.37], [-2.69, 6.4, 28.35], [-2.7, 8.23, 28.22], [-2.7, 4.58, 28.21], [-3.49, 10.71, 53.83], [-5.78, 10.26, 52.56], [-5.77, 10.26, 49.76], [-3.48, 10.71, 48.49], [-5.75, 10.25, 45.35], [-3.46, 10.7, 44.08], [-3.46, 10.7, 41.29], [-5.75, 10.25, 40.01], [-3.48, 10.71, 36.87], [-5.77, 10.26, 35.61], [-5.82, 10.29, 32.8], [-3.49, 10.76, 31.56], [-6.75, 8.15, 53.83], [-0.89, 1.31, 52.56], [-0.88, 1.31, 49.76], [-6.74, 8.15, 48.49], [-0.86, 1.3, 45.35], [-6.72, 8.15, 44.08], [-6.72, 8.15, 41.29], [-0.86, 1.3, 40.01], [-6.74, 8.15, 36.87], [-0.87, 1.3, 35.61], [-0.89, 1.31, 32.81], [-6.72, 8.15, 31.52], [-2.4, 3.04, 53.83], [-1.98, 8.98, 52.56], [-1.97, 8.98, 49.76], [-2.39, 3.04, 48.49], [-1.95, 8.97, 45.35], [-2.37, 3.03, 44.08], [-2.37, 3.03, 41.29], [-1.95, 8.97, 40.01], [-2.39, 3.04, 36.87], [-1.97, 8.98, 35.61], [-2.01, 8.97, 32.82], [-2.41, 3.03, 31.53], [0.86, 5.6, 53.83], [-1.43, 5.15, 52.56], [-1.43, 5.15, 49.76], [0.87, 5.6, 48.49], [-1.4, 5.14, 45.35], [0.89, 5.59, 44.08], [0.89, 5.59, 41.29], [-1.4, 5.14, 40.01], [0.87, 5.59, 36.87], [-1.42, 5.14, 35.61], [-1.47, 5.17, 32.83], [0.79, 5.62, 31.48], [-2.94, 6.88, 53.83], [-5.24, 6.43, 52.56], [-5.23, 6.43, 49.76], [-2.94, 6.88, 48.49], [-5.21, 6.42, 45.35], [-2.91, 6.87, 44.08], [-2.91, 6.87, 41.29], [-5.21, 6.42, 40.01], [-2.94, 6.87, 36.87], [-5.23, 6.42, 35.63], [-5.2, 6.45, 32.86], [-2.96, 6.88, 31.49]], "relaxed_positions_A": [[0.0, 4.3, 6.71], [-5.43, 8.48, 6.71], [2.71, 6.39, 6.65], [-0.0, 1.82, 6.76], [-5.44, 10.96, 6.76], [-5.43, 10.77, 9.39], [-0.0, 2.02, 9.39], [-5.43, 6.39, 9.35], [-5.43, 8.21, 9.35], [-0.01, 4.57, 9.35], [0.0, 4.37, 12.08], [-5.43, 8.41, 12.08], [-2.72, 6.39, 12.08], [0.0, 1.83, 12.08], [-5.43, 10.96, 12.08], [-5.43, 10.76, 14.8], [0.0, 2.02, 14.8], [-5.43, 6.39, 14.8], [-5.43, 8.22, 14.8], [0.0, 4.57, 14.8], [0.0, 4.37, 17.52], [-5.43, 8.41, 17.52], [0.0, 0.0, 17.52], [0.0, 1.83, 17.52], [-5.43, 10.96, 17.52], [-5.43, 10.76, 20.23], [0.0, 2.02, 20.23], [-5.43, 6.39, 20.23], [-5.43, 8.22, 20.23], [0.0, 4.57, 20.23], [0.0, 4.37, 22.95], [-5.43, 8.41, 22.95], [0.0, 0.0, 22.95], [0.0, 1.83, 22.95], [-5.43, 10.96, 22.95], [-5.43, 10.76, 25.65], [0.0, 2.01, 25.66], [-5.43, 6.39, 25.68], [-5.43, 8.21, 25.68], [0.0, 4.57, 25.69], [0.01, 4.3, 28.39], [-5.42, 8.47, 28.38], [-5.44, 12.77, 28.36], [-0.02, 1.81, 28.26], [-5.43, 10.95, 28.26], [-5.43, 4.3, 6.71], [0.0, 8.48, 6.71], [-2.72, 6.39, 6.65], [-2.72, 8.21, 6.76], [-2.73, 4.57, 6.76], [-2.72, 4.38, 9.39], [-2.72, 8.41, 9.39], [-0.0, 6.39, 9.35], [-0.0, 8.21, 9.35], [-5.44, 4.57, 9.35], [-5.43, 4.37, 12.08], [0.0, 8.41, 12.08], [0.0, 0.0, 12.08], [-2.72, 8.22, 12.08], [-2.72, 4.57, 12.08], [-2.72, 4.37, 14.8], [-2.72, 8.41, 14.8], [0.0, 6.39, 14.8], [0.0, 8.22, 14.8], [-5.43, 4.57, 14.8], [-5.43, 4.37, 17.52], [0.0, 8.41, 17.52], [-2.72, 6.39, 17.52], [-2.72, 8.22, 17.52], [-2.72, 4.57, 17.52], [-2.72, 4.37, 20.23], [-2.72, 8.41, 20.23], [0.0, 6.39, 20.23], [0.0, 8.22, 20.23], [-5.43, 4.57, 20.23], [-5.43, 4.37, 22.95], [0.0, 8.41, 22.95], [-2.72, 6.39, 22.95], [-2.72, 8.22, 22.95], [-2.72, 4.57, 22.95], [-2.71, 4.37, 25.65], [-2.71, 8.41, 25.65], [0.0, 6.39, 25.69], [0.0, 8.21, 25.67], [-5.43, 4.57, 25.67], [-5.42, 4.31, 28.35], [0.01, 8.48, 28.36], [-2.7, 6.4, 28.34], [-2.7, 8.23, 28.25], [-2.71, 4.58, 28.24], [-3.49, 10.7, 53.82], [-5.79, 10.25, 52.55], [-5.78, 10.25, 49.76], [-3.49, 10.7, 48.48], [-5.76, 10.24, 45.35], [-3.46, 10.7, 44.07], [-3.46, 10.69, 41.28], [-5.76, 10.24, 40.01], [-3.49, 10.7, 36.87], [-5.77, 10.25, 35.59], [-5.81, 10.27, 32.79], [-3.49, 10.75, 31.56], [-6.75, 8.15, 53.82], [-0.9, 1.31, 52.55], [-0.89, 1.3, 49.76], [-6.74, 8.15, 48.48], [-0.87, 1.29, 45.35], [-6.72, 8.14, 44.07], [-6.72, 8.14, 41.28], [-0.87, 1.29, 40.01], [-6.74, 8.14, 36.87], [-0.88, 1.29, 35.6], [-0.9, 1.32, 32.79], [-6.73, 8.15, 31.51], [-2.41, 3.03, 53.82], [-1.98, 8.98, 52.55], [-1.98, 8.97, 49.76], [-2.4, 3.03, 48.48], [-1.95, 8.97, 45.35], [-2.38, 3.02, 44.07], [-2.38, 3.02, 41.28], [-1.95, 8.97, 40.01], [-2.4, 3.03, 36.87], [-1.97, 8.97, 35.6], [-1.99, 8.98, 32.82], [-2.41, 3.05, 31.53], [0.85, 5.59, 53.82], [-1.44, 5.14, 52.55], [-1.43, 5.14, 49.76], [0.86, 5.59, 48.48], [-1.41, 5.13, 45.35], [0.88, 5.58, 44.07], [0.88, 5.58, 41.28], [-1.41, 5.13, 40.01], [0.86, 5.59, 36.87], [-1.43, 5.13, 35.61], [-1.48, 5.18, 32.83], [0.8, 5.61, 31.49], [-2.95, 6.87, 53.82], [-5.24, 6.42, 52.55], [-5.23, 6.42, 49.76], [-2.94, 6.87, 48.48], [-5.21, 6.41, 45.35], [-2.92, 6.86, 44.07], [-2.92, 6.86, 41.28], [-5.21, 6.41, 40.01], [-2.94, 6.86, 36.87], [-5.23, 6.41, 35.62], [-5.2, 6.46, 32.86], [-2.96, 6.9, 31.49]], "largest_force_eV_per_A": 0.029}, "notes_on_the_results": {"warnings": ["In r²SCAN's narrower gaps the two crystals' bands overlap, so charge that passes between them may make the offsets too small."]}, "run_times": ["structure search with the learned potential PET-MAD and D3 (150 atoms): 159 s on 16 vCPUs (AMD EPYC).", "r²SCAN+rVV10 potentials and edges of a bulk crystal in our DFT code, 2 runs (5 to 8 atoms): 4 to 8 s each on 16 vCPUs (AMD EPYC, Intel Xeon).", "HSE06 band edges of a bulk crystal in our DFT code, 2 runs (5 to 8 atoms): 6 to 14 s each on 16 vCPUs (AMD EPYC, Intel Xeon).", "r²SCAN+rVV10 relaxation of a slab in our DFT code, 3 runs (60 to 150 atoms): 112 to 951 s each on 16 vCPUs (AMD EPYC, Intel Xeon).", "r²SCAN+rVV10 single point of a slab in our DFT code, 3 runs (60 to 150 atoms): 59 to 361 s each on 16 vCPUs (AMD EPYC, Intel Xeon)."]}